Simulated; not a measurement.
{"formula": "Ca3P4", "space_group": "Fdd2", "property": "Raman spectrum", "method": {"name": "harmonic modes at Γ, from force constants, Born charges and Raman tensors by perturbation theory in r²SCAN, with Placzek's formula for a powder's areas at 532 nm and 300 K, off resonance", "program": "The DFT code, with our own scripts for the modes, their symmetries and their areas", "known_error": "In our tests on 40 insulators, half of 110 measured Raman lines were met within 1.4%, and nine in ten within 7%; the line of largest area was the one that is measured strongest in 8 of 10 crystals (whose spectra we took from memory), and no efficiency was set against a measured one."}, "notes": ["Strongest means of largest area. Widths aren't calculated, and a narrow line may stand taller.", "Only a few kinds of bond are examined in naming a mode's motion, so it may also stretch others.", "Polar modes are given at their transverse frequencies, with only the Raman area that is scattered within about 15 cm⁻¹ of those. Their longitudinal and oblique waves scatter at other frequencies, and are left out of the lines, the total and the shares.", "Stability away from Γ wasn't calculated."], "caution": "Some of these results are doubtful; see the notes after them.", "values": {"lines_allowed_by_symmetry": 39, "strongest_line_cm-1": 335, "strongest_line_percent_of_area": 23, "strongest_line_efficiency_1e-9_per_cm_per_sr": 6500, "total_efficiency_1e-9_per_cm_per_sr": 28000, "lines": [{"frequency_cm-1": 107, "symmetry": "A2", "area_percent_of_strongest": "<1", "kinetic_energy_and_motion": "Ca 52%, P 48%"}, {"frequency_cm-1": 114, "symmetry": "B2", "area_percent_of_strongest": "<1", "kinetic_energy_and_motion": "P 68%, Ca 32%; shifts P₄ groups"}, {"frequency_cm-1": 126, "symmetry": "B1", "area_percent_of_strongest": 15, "kinetic_energy_and_motion": "Ca 72%, P 28%"}, {"frequency_cm-1": 131, "symmetry": "B2", "area_percent_of_strongest": 3, "kinetic_energy_and_motion": "Ca 93%"}, {"frequency_cm-1": 132, "symmetry": "B1", "area_percent_of_strongest": 12, "kinetic_energy_and_motion": "Ca 71%, P 29%"}, {"frequency_cm-1": 136, "symmetry": "A2", "area_percent_of_strongest": "<1", "kinetic_energy_and_motion": "Ca 69%, P 31%"}, {"frequency_cm-1": 137, "symmetry": "B2", "area_percent_of_strongest": 13, "kinetic_energy_and_motion": "P 78%, Ca 22%; turns P₄ groups"}, {"frequency_cm-1": 140, "symmetry": "A1", "area_percent_of_strongest": 11, "kinetic_energy_and_motion": "Ca 65%, P 35%"}, {"frequency_cm-1": 147, "symmetry": "B1", "area_percent_of_strongest": 5, "kinetic_energy_and_motion": "P 52%, Ca 48%"}, {"frequency_cm-1": 157, "symmetry": "A2", "area_percent_of_strongest": 3, "kinetic_energy_and_motion": "Ca 77%, P 23%"}, {"frequency_cm-1": 158, "symmetry": "A1", "area_percent_of_strongest": 7, "kinetic_energy_and_motion": "Ca 73%, P 27%"}, {"frequency_cm-1": 160, "symmetry": "B2", "area_percent_of_strongest": 12, "kinetic_energy_and_motion": "Ca 94%"}, {"frequency_cm-1": 163, "symmetry": "A1", "area_percent_of_strongest": 74, "kinetic_energy_and_motion": "Ca 51%, P 49%"}, {"frequency_cm-1": 169, "symmetry": "B1", "area_percent_of_strongest": 9, "kinetic_energy_and_motion": "P 59%, Ca 41%"}, {"frequency_cm-1": 182, "symmetry": "B1", "area_percent_of_strongest": 5, "kinetic_energy_and_motion": "Ca 81%, P 19%"}, {"frequency_cm-1": 188, "symmetry": "B2", "area_percent_of_strongest": 3, "kinetic_energy_and_motion": "P 75%, Ca 25%"}, {"frequency_cm-1": 204, "symmetry": "B1", "area_percent_of_strongest": "<1", "kinetic_energy_and_motion": "P 65%, Ca 35%; shifts P₄ groups"}, {"frequency_cm-1": 209, "symmetry": "A1", "area_percent_of_strongest": 24, "kinetic_energy_and_motion": "P 58%, Ca 42%; bends P₄ groups"}, {"frequency_cm-1": 211, "symmetry": "A2", "area_percent_of_strongest": 6, "kinetic_energy_and_motion": "P 87%; bends P₄ groups"}, {"frequency_cm-1": 213, "symmetry": "A1", "area_percent_of_strongest": 14, "kinetic_energy_and_motion": "Ca 52%, P 48%"}, {"frequency_cm-1": 215, "symmetry": "B2", "area_percent_of_strongest": 2, "kinetic_energy_and_motion": "Ca 63%, P 37%"}, {"frequency_cm-1": 220, "symmetry": "A2", "area_percent_of_strongest": 9, "kinetic_energy_and_motion": "Ca 58%, P 42%"}, {"frequency_cm-1": 220, "symmetry": "B1", "area_percent_of_strongest": 4, "kinetic_energy_and_motion": "Ca 53%, P 47%"}, {"frequency_cm-1": 229, "symmetry": "B2", "area_percent_of_strongest": 2, "kinetic_energy_and_motion": "Ca 58%, P 42%"}, {"frequency_cm-1": 231, "symmetry": "A2", "area_percent_of_strongest": "<1", "kinetic_energy_and_motion": "Ca 85%"}, {"frequency_cm-1": 239, "symmetry": "A2", "area_percent_of_strongest": 7, "kinetic_energy_and_motion": "P 88%"}, {"frequency_cm-1": 241, "symmetry": "A1", "area_percent_of_strongest": 3, "kinetic_energy_and_motion": "P 53%, Ca 47%"}, {"frequency_cm-1": 251, "symmetry": "B1", "area_percent_of_strongest": 2, "kinetic_energy_and_motion": "P 70%, Ca 30%"}, {"frequency_cm-1": 253, "symmetry": "B2", "area_percent_of_strongest": 3, "kinetic_energy_and_motion": "P 54%, Ca 46%"}, {"frequency_cm-1": 267, "symmetry": "B1", "area_percent_of_strongest": 19, "kinetic_energy_and_motion": "P 83%, Ca 17%; bends P₄ groups"}, {"frequency_cm-1": 271, "symmetry": "A1", "area_percent_of_strongest": 6, "kinetic_energy_and_motion": "P 86%; bends P₄ groups"}, {"frequency_cm-1": 272, "symmetry": "A2", "area_percent_of_strongest": 4, "kinetic_energy_and_motion": "P 69%, Ca 31%"}, {"frequency_cm-1": 275, "symmetry": "B2", "area_percent_of_strongest": 6, "kinetic_energy_and_motion": "P 83%, Ca 17%; bends P₄ groups"}, {"frequency_cm-1": 331, "symmetry": "A2", "area_percent_of_strongest": 6, "kinetic_energy_and_motion": "P 99%; stretches P–P"}, {"frequency_cm-1": 335, "symmetry": "A1", "area_percent_of_strongest": 100, "kinetic_energy_and_motion": "P 96%; stretches P–P"}, {"frequency_cm-1": 410, "symmetry": "B2", "area_percent_of_strongest": 28, "kinetic_energy_and_motion": "P 99%; stretches P–P"}, {"frequency_cm-1": 418, "symmetry": "B1", "area_percent_of_strongest": 4, "kinetic_energy_and_motion": "P 98%; stretches P–P"}, {"frequency_cm-1": 418, "symmetry": "A2", "area_percent_of_strongest": "<1", "kinetic_energy_and_motion": "P 99%; stretches P–P"}, {"frequency_cm-1": 423, "symmetry": "A1", "area_percent_of_strongest": 8, "kinetic_energy_and_motion": "P 98%; stretches P–P"}], "optical_modes_by_where_symmetry_allows_them": {"Raman": "10A2", "Raman and infrared": "9A1 + 10B1 + 10B2"}, "mean_electronic_permittivity": 9.52}, "structure": {"cell": {"a": 13.7, "b": 16.463, "c": 5.55}, "sites": [["Ca", "8a", 0, 0, 0], ["Ca", "16b", 0, 0.168, 0.481], ["P", "16b", 0.0833, 0.4991, -0.0003], ["P", "16b", 0.088, 0.3283, 0.4908]], "relaxed_in": "r²SCAN", "starting_structure": "a guess, made by putting other elements into another crystal's structure, and relaxing or resizing it with learned potentials"}, "ground_state": {"method": "r²SCAN", "program": "dft", "energy_above_hull_meV_per_atom": 25, "magnetic_order": "none"}, "notes_on_the_results": {"notes": ["The line at 163 cm⁻¹ is 74% as strong as the strongest, so the calculation's error could make them change places.", "In the vibration at 335 cm⁻¹, with the largest move of an atom taken as 0.1 Å, the first-order changes of length include 0.00 to +0.19 Å for P–P (2.22 to 2.28 Å long, and changing most at 2.28) and −0.08 to +0.08 Å for Ca–P (2.89 to 3.08 Å long, and changing most at 3.04).", "For the three strongest lines, the sites with at least 15% of the kinetic energy are: P1 (93%) in the A1 line at 335 cm⁻¹; Ca2 (46%), P2 (34%) and P1 (15%) in the A1 line at 163 cm⁻¹; P1 (51%) and P2 (47%) in the B2 line at 410 cm⁻¹. An element's sites are numbered in the structure's order.", "With a least direct gap of only 1.31 eV in r²SCAN, the Raman strengths are rough, and in our test a gap of 1.2 eV gave ZnO the wrong strongest line. They grow fast as a gap narrows, so any error in the gap shows in them, and a laser of 2.33 eV that is near the real gap, or above it, gives other strengths, by resonance.", "The remaining notes are on the crystal's structure and ground state.", "At its size, the gap in r²SCAN is typically 20 to 40% too narrow, by our tests, and can be under half the real one."]}, "run_times": {"this_property": ["r²SCAN DFPT Γ-point phonons, permittivity and Born charges with their ground state (14 atoms, 81 k-points, further k-points of its own for the field's response): 55 s on 16 vCPUs (AMD EPYC).", "r²SCAN DFPT Raman tensors and χ⁽²⁾ with their ground state (14 atoms, 4×4×4 k-mesh, 7×7×7 k-mesh for the density and further k-points of its own for the field's response): 3.6 min on 16 vCPUs (AMD EPYC).", "Together these used 73 vCPU-minutes."]}}